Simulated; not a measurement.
{"property": "segregation of a dopant, solute or vacancy to a planar fault", "host": "SiC", "host_structure": "zinc-blende", "fault": "intrinsic stacking fault on (1 1 1)", "guest": "Ti on a site of Si, neutral", "series": ["Guests on sites of Si at the intrinsic stacking fault on (1 1 1) in zinc-blende SiC"], "definition": "A segregation energy is that of the cell with the guest at a site, less that with it at the reference, 12.9 Å from the fault's middle. A negative one means that the fault binds the guest. The record is for this charge alone, which needn't be the stable one.", "method": "r²SCAN in VASP 6.6.1, with plane waves and PAW, in a fixed periodic cell of 264 sites, in which the faults lie 28 Å apart and the guest 10.7 Å from its images. The learned potential PET-MAD, which knows no charge, relaxed 24 starts, with the guest or its neighbours pushed off each site. r²SCAN relaxed every atom, from each ideal site, shaken and without symmetry. It took the PAW files C, Si and Ti_sv, and our own optimiser moved the atoms. Any Bader charges are critic2's, on VASP's grid, and any moments are within the PAW spheres. The plane waves had a cutoff of 500 eV, with Gaussian smearing of 0.01 eV, and energies are taken to zero width. The k-mesh was 2×2×1, shifted off Γ. Each final structure was run with and without spin, unless it had closed shells and a gap of over 0.4 eV, and the lower state kept. HSE06 and PBEsol repeated the main sites as single points on r²SCAN's structures, at 500 and 500 eV. The structures were scaled by 1.001 for PBEsol, which brings the pure host to that functional's own volume. HSE06 began from r²SCAN's spin, at the one k-point (¼, ¼, ¼) and with a coarser grid for the orbitals, and its energies add r²SCAN's change from those to its own mesh and grid. There is no spin–orbit coupling, and no vibration or temperature. Neighbours are listed out to 2.30 Å, or to 1.22 times the nearest one's distance if that is more. The clean fault's and the perfect crystal's values are from smaller cells, with their own meshes and cutoffs.", "known_errors": "No segregation energy has been checked against a measurement. Wider or longer cells moved ten guests' energies by 0.003 eV (3%) on average, and at most by 0.019. A search with about three times the starts, and harder shakes, changed one of 32 cases drawn at random by over 0.01 eV: an interstitial H, by 0.08. None of those guests had a lone pair. Any checks and tests that are quoted were made in another program, our DFT code, on like cells. On 33 cases in semiconductors, the two programs' segregation energies differed on average by 0.005 eV (2%) in r²SCAN and 0.004 (2%) in HSE06, and at most by 0.04 of 1.5 eV.", "segregation_energy_on_the_site_nearest_the_fault's_middle_eV": {"r2SCAN": -0.096, "HSE06": -0.097, "PBEsol": -0.062}, "agreement": "The methods agree on the sign. They span 0.035, or 41% of their mean size.", "lowest_site_near_the_fault": {"height_ang": 2.83, "segregation_energy_eV": {"r2SCAN": -0.1, "HSE06": -0.093, "PBEsol": -0.071}}, "sites": [{"height_ang": 0.32, "segregation_energy_eV": {"r2SCAN": -0.096, "HSE06": -0.097, "PBEsol": -0.062}, "r2SCAN": {"without_the_guest": {"stacking": "hexagonal", "neighbours_ang": "3 C at 1.886, 1 C at 1.891"}, "neighbours_ang": "3 C at 2.005, 1 C at 2.013", "move_off_the_site_ang": 0.05, "bader_charge_e": 1.8, "gap_on_a_mesh_that_misses_the_band_edges_eV": 2.19}}, {"height_ang": -2.21, "segregation_energy_eV": {"r2SCAN": -0.004, "HSE06": -0.013, "PBEsol": 0.002}, "r2SCAN": {"without_the_guest": {"stacking": "hexagonal", "neighbours_ang": "4 C at 1.888"}, "neighbours_ang": "1 C at 1.994, 3 C at 2.003", "move_off_the_site_ang": 0.01, "bader_charge_e": 1.8, "gap_on_a_mesh_that_misses_the_band_edges_eV": 2.17}}, {"height_ang": 2.83, "segregation_energy_eV": {"r2SCAN": -0.1, "HSE06": -0.093, "PBEsol": -0.071}, "r2SCAN": {"without_the_guest": {"stacking": "cubic", "neighbours_ang": "4 C at 1.885"}, "neighbours_ang": "3 C at 2.003, 1 C at 2.022", "move_off_the_site_ang": 0.06, "bader_charge_e": 1.8, "gap_on_a_mesh_that_misses_the_band_edges_eV": 2.2}}, {"height_ang": -4.73, "segregation_energy_eV": {"r2SCAN": 0.002}, "r2SCAN": {"without_the_guest": {"stacking": "cubic", "neighbours_ang": "4 C at 1.885"}, "neighbours_ang": "4 C at 2.001", "move_off_the_site_ang": 0.0, "bader_charge_e": 1.8, "gap_on_a_mesh_that_misses_the_band_edges_eV": 2.14}}, {"height_ang": -12.27, "segregation_energy_eV": {"r2SCAN": 0.0}, "r2SCAN": {"without_the_guest": {"stacking": "cubic", "neighbours_ang": "4 C at 1.885"}, "neighbours_ang": "4 C at 2.001", "move_off_the_site_ang": 0.0, "bader_charge_e": 1.8, "gap_on_a_mesh_that_misses_the_band_edges_eV": 2.14}}, {"height_ang": 12.89, "role": "the reference", "stands_at_eV": 0.0, "r2SCAN": {"without_the_guest": {"stacking": "cubic", "neighbours_ang": "4 C at 1.885"}, "neighbours_ang": "4 C at 2.001", "move_off_the_site_ang": 0.0, "bader_charge_e": 1.8, "gap_on_a_mesh_that_misses_the_band_edges_eV": 2.14}}], "change_in_the_fault's_energy_for_each_percent_of_those_sites_mJ_per_m2": {"about": "It's an estimate for dilute guests spread at random, with no segregation. One part sums the energies on the 4 atomic planes of Si nearest the fault, and is uncertain by about 0.4, from the reference alone. The other is from the fault's own stress, as each per cent changes the lattice by +0.087%, taken as alike along all axes.", "r2SCAN": -2.9, "its_parts": {"from_the_sites": -3.9, "from_the_lattice": 1.0}}, "relaxation_volume_at_the_reference_from_the_cell's_pressure_r2SCAN_ang3": 5.4, "clean_fault_r2SCAN": {"energy_mJ_per_m2": 17.3, "expansion_along_the_normal_ang": 0.017, "volume_for_each_site_ang3": 10.32}, "perfect_crystal_r2SCAN": {"space_group": "F-43m (216)", "unstrained_cell_to_which_the_indices_refer": {"a_ang": 4.354, "b_ang": 4.354, "c_ang": 4.354, "alpha": 90.0, "beta": 90.0, "gamma": 90.0}, "bulk_modulus_at_fixed_shape_and_sites_GPa": 228, "unstrained_gap_on_its_own_denser_mesh_eV": 1.73}, "structures_r2SCAN": {"about": "The atoms are those nearest the guest, in Å from it, with z along the fault's normal.", "cell_ang": [[9.236, -5.333, 0.0], [0.0, 10.665, 0.0], [0.0, 0.0, 27.668]], "at_a_height_of_0.32_ang": ["Ti 0.000 0.000 0.000", "C -1.652 -0.954 -0.618", "C 0.000 1.908 -0.618", "C 1.652 -0.954 -0.618", "C 0.000 0.000 2.013", "Si -1.563 -0.902 -2.480", "Si 0.000 1.804 -2.480", "Si 1.563 -0.902 -2.480", "C 0.000 0.000 -3.074", "Si 1.549 2.691 0.053", "Si 3.104 -0.004 0.053", "Si -1.556 -2.686 0.053", "Si 1.556 -2.686 0.054", "Si -3.105 -0.004 0.053", "Si -1.548 2.691 0.053", "Si -1.547 -0.893 2.578", "Si 0.000 1.786 2.578", "Si 1.547 -0.893 2.578"], "at_the_reference": ["Ti 0.000 0.000 0.000", "C 1.631 0.942 -0.671", "C 0.000 -1.884 -0.671", "C -1.632 0.942 -0.671", "C 0.000 0.000 2.004", "Si 1.550 2.683 -0.003", "Si 3.098 0.001 -0.004", "Si -1.548 -2.685 -0.003", "Si 1.548 -2.685 -0.004", "Si -3.099 0.001 -0.004", "Si -1.551 2.683 -0.003", "Si -1.550 -0.895 2.534", "Si 1.549 -0.895 2.534", "Si -0.001 1.789 2.534", "Si 1.551 0.895 -2.538", "Si 0.000 -1.791 -2.538", "Si -1.551 0.895 -2.538"]}, "run_times": ["r²SCAN relaxation of the perfect crystal, in VASP (2 atoms): 102 s on 16 vCPUs (AMD EPYC).", "r²SCAN relaxation of a fault, with single points of it and of the perfect crystal, in VASP (22 atoms): 481 s on 32 vCPUs (AMD EPYC).", "a search of a guest's sites and forms on the learned potential PET-MAD (264 atoms): 168 s on 16 vCPUs (AMD EPYC).", "r²SCAN runs of the wide cell without a guest, in VASP, 2 runs (264 atoms): 954 to 3,918 s each on 32 vCPUs (AMD EPYC, Intel Xeon).", "r²SCAN relaxation and single point of a guest at one site, in VASP, 6 runs (264 atoms): 3,023 to 4,546 s each on 32 vCPUs (AMD EPYC, Intel Xeon).", "HSE06 single points on r²SCAN's structures, in VASP, 4 runs (264 atoms): 2,642 to 3,489 s each on 32 vCPUs (AMD EPYC).", "PBEsol search for the perfect crystal's volume, in VASP (2 atoms): 15 s on 16 vCPUs (AMD EPYC).", "PBEsol single points on r²SCAN's structures, in VASP, 4 runs (264 atoms): 382 to 601 s each on 32 vCPUs (AMD EPYC, Intel Xeon)."]}